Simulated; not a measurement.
{"formula": "KSb2Cl7", "space_group": "P-1", "property": "effective masses", "method": {"name": "r²SCAN+rVV10 without spin–orbit coupling or phonons, as the bare bands' conductivity masses, averaged over each edge's carriers at 300 K", "program": "The DFT code and BoltzTraP2 26.3.1", "known_error": "We have no test on bands as narrow as its holes', whose masses depend strongly on the functional, and whose real carriers often hop as small polarons, while in our tests the electrons' masses of 12 semiconductors were 8% off HSE06's."}, "notes": ["A carrier's mass is the harmonic mean over directions.", "The distance to the next band is the least at one k-point, among the states within 0.1 eV of the edge.", "Spin–orbit coupling on its heavy atoms can change the masses markedly.", "Coordinates of k are in the reciprocal axes of the conventional cell.", "The remaining notes are on the crystal's structure and ground state.", "The gap of a halide in r²SCAN+rVV10 is typically 25 to 35% too narrow, by our tests."], "values": {"electron_mass_mₑ": 1.6, "electron_masses_by_direction_mₑ": {"at 28° from [1−1−1]": 1.1, "at 10° from [110]": 1.6, "at 9° from [1−11]": 4.0}, "electron_density_of_states_mass_mₑ": 2.0, "effective_density_of_conduction_states_at_300_K_per_cm3": 7.1e+19, "conduction_bottom_at": "zone-boundary point k = (0.5, 0, 0)", "distance_to_the_next_conduction_band_eV": 0.18, "hole_mass_mₑ": 5.1, "hole_masses_by_direction_mₑ": {"at 8° from [1−1−1]": 3.1, "at 20° from [11−1]": 6.0, "at 28° from a": 9.9}, "hole_density_of_states_mass_mₑ": 5.4, "effective_density_of_valence_states_at_300_K_per_cm3": 3.2e+20, "valence_top_at": "zone-boundary point k = (0.5, 0.5, 0.5)", "distance_to_the_next_valence_band_eV": 0.0}, "structure": {"cell": {"a": 6.796, "b": 8.86, "c": 10.54, "alpha": 76.22, "beta": 74.95, "gamma": 72.85}, "sites": [["K", "2i", 0.0848, 0.1779, 0.1385], ["Sb", "2i", 0.2937, 0.6424, 0.1537], ["Sb", "2i", 0.4695, 0.2521, 0.5031], ["Cl", "2i", 0.0859, 0.2564, 0.81], ["Cl", "2i", 0.2534, 0.501, 0.9839], ["Cl", "2i", 0.2215, 0.3349, 0.3377], ["Cl", "2i", 0.2585, 0.8524, 0.3291], ["Cl", "2i", 0.2962, 0.9501, 0.6236], ["Cl", "2i", 0.3365, 0.8718, 0.9764], ["Cl", "2i", 0.3231, 0.565, 0.6362]], "relaxed_in": "r²SCAN+rVV10", "starting_structure": "a guess, made by putting other elements into another crystal's structure, and relaxing or resizing it with learned potentials"}, "ground_state": {"method": "r²SCAN+rVV10", "program": "dft", "energy_above_hull_meV_per_atom": 2, "magnetic_order": "none"}, "run_times": {"this_property": ["r²SCAN+rVV10 single point with band energies, 5 runs (20 atoms, 18 k-points): from 19 s (bands at 283 k-points) to 43 s (bands at 320 k-points) on 16 vCPUs, summing to 2.6 min.", "BoltzTraP2, band interpolation and Boltzmann transport (20 atoms, 8 bands, 568 irreducible k-points): 6 s on 4 vCPUs (Intel Xeon).", "Together these used 41 vCPU-minutes."]}}